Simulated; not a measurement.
{"formula": "Th2Ni2Te", "space_group": "C2/m", "property": "orbital make-up of the electronic states", "method": {"name": "r²SCAN, with Löwdin's projections of the states", "program": "our DFT code", "known_error": "In our tests on 61 crystals, our DFT code and VASP agreed within 0.05 eV on a centre and 1 point on a share nine times in ten, but another choice of orbitals often changes a share by 10 to 60% of itself, and typically moves a centre by 0.1 eV, or by 0.3 for an early metal's d and 0.7 for a metal's p."}, "notes": ["Our DFT code projects the states on free atoms' orbitals, made orthogonal by Löwdin's method, and our own script averages over energy, so counts and shares are approximate.", "A shell's centre is the mean energy of the middle 80% of its filled states, over all its element's atoms, and its marks are the means around their 10% and 90% points. Its count includes its share of the bonds, so a formally empty shell has one too.", "Energies are from the Fermi level, and states are counted down to −12 eV, or −17 for Th 6d, Te 5s and Te 5p. A shell may have gaps between its marks, so its centre is a mean and needn't be a level. Weight in a distant band can pull a mark far out, and the centre too.", "Densities of states are of both spins, and are converged to about 5%, except beside narrow peaks and in dips. Those at the Fermi level are averaged over about 0.1 eV, so beside a steep edge they take in its tail.", "The rest of the states lies in shells that aren't named, such as most elements' outer s, or in no orbital, as between the atoms. Most metals' empty p shells aren't projected on, so their neighbours' counts and shares take in part of that weight.", "The d shell of Th is wide enough to take in part of the neighbours' states, so its weight in the filled states and at the Fermi level can be too high.", "The f shell of Th is empty in the free atom, so its count is mixed in from other states, and its weight in the filled states and at the Fermi level depends much on the projection.", "These states are calculated without spin–orbit coupling, which would split Te 5p, Th 5f and Th 6d."], "structure": {"cell": {"a": 7.508, "b": 4.055, "c": 8.285, "beta": 104.11}, "sites": [["Th", "4i", 0.3934, 0, 0.2855], ["Ni", "4i", 0.1584, 0, 0.5104], ["Te", "2a", 0, 0, 0]], "relaxed_in": "r²SCAN", "starting_structure": "a guess, made by putting other elements into another crystal's structure, and relaxing or resizing it with learned potentials"}, "values": {"filled_shells": {"Th 6d": {"electrons_per_atom": 2.9, "centre_eV": -2.68, "lower_mark_eV": -5.3, "upper_mark_eV": -0.4}, "Th 5f": {"electrons_per_atom": 0.5, "centre_eV": -2.09, "lower_mark_eV": -3.7, "upper_mark_eV": -0.4}, "Ni 3d": {"electrons_per_atom": 8.8, "centre_eV": -2.22, "lower_mark_eV": -3.3, "upper_mark_eV": -1.0}, "Te 5s": {"electrons_per_atom": 1.7, "centre_eV": -11.96, "lower_mark_eV": -12.2, "upper_mark_eV": -10.7}, "Te 5p": {"electrons_per_atom": 4.4, "centre_eV": -3.63, "lower_mark_eV": -4.9, "upper_mark_eV": -2.0}}, "states_at_the_fermi_level_per_eV_per_atom": 0.33, "mean_states_per_eV_per_atom_in_ranges_from_the_fermi_level": {"−1.5 to 0 eV": 0.85, "−0.3 to 0 eV": 0.5, "0 to 0.3 eV": 0.61, "0 to 1.5 eV": 0.88}, "shares_at_the_fermi_level_percent": {"Th 6d": 53, "Ni 3d": 19, "Th 5f": 12, "Te 5p": 3, "the rest": 12}, "states_at_the_fermi_level_per_eV_per_atom_of_its_element": {"Th 6d": 0.44, "Th 5f": 0.1, "Ni 3d": 0.16, "Te 5s": 0.004, "Te 5p": 0.051}}, "ground_state": {"method": "r²SCAN", "program": "our DFT code", "energy_above_hull_meV_per_atom": 0, "magnetic_order": "none"}, "notes_on_the_results": {"notes": ["Within 1.5 eV of the Fermi level the density of states, per eV and atom and averaged over about 0.1 eV, is highest (1.72) at −1.40 eV. Within 1.5 eV of the Fermi level it is lowest (0.32) at −0.05 eV."]}, "run_times": {"this_property": ["Our DFT code, r²SCAN single point with density of states (5 atoms, 500 k-points, 2,888-point k-mesh for the density of states): 41 s on 16 vCPUs (Intel Xeon)."]}}